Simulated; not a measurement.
{"reaction": "InCl3 + Si2H6 → In(SiH3)Cl2 + SiH3Cl", "what": "Silylation in the gas: Cl on In changes places with SiH3 on the Si of Si2H6.", "about": "One reaction of two uncharged molecules in the gas. The first is a precursor for atomic layer or chemical vapour deposition, a fragment of one or the product of its earlier exchanges, and the other a co-reactant, etchant, by-product or radical that it may meet. Such reactions run where doses overlap, and are only analogues of those on a surface. The reaction was listed by rule, so the same pair may react faster in another way, and its molecules may never have been made. Each is taken as a monomer, though some, such as BH3 and many of Al's, dimerise. Formulas show which atoms are joined, and no multiple bonds.", "method": {"program": "PySCF 2.15.1, in Gaussian basis sets with density fitting. Elements beyond Kr have scalar-relativistic core potentials, and lighter ones no relativity.", "search": "The learned potential OrbMol-v2 searched each molecule's shapes, conformers and spins. It sought the path from random guesses with the bonds half made, and by drawing the free molecules together, and followed each saddle down on both sides. Isomers of one complex are taken to interconvert freely.", "structures": "The lowest few forms of each molecule and the lowest path's saddles were relaxed in ωB97X-D3(BJ), in def2-TZVP with def2-SVP on C and H. So were that path's intermediates, and the reactants' complex and the deepest one where the potential binds them by over 34 kJ/mol, in one whole spin. That functional also gave the harmonic vibrations (by finite differences), the dipoles, the Mayer bond orders and the Hirshfeld charges, whose free atoms are spherical, spin-restricted Hartree–Fock ones.", "energies": "Single points on those structures in def2-TZVPD, with no counterpoise correction. ωB97M-V is the main method, and each molecule has the spin that is lowest in it. Open shells are unrestricted, and so is a singlet saddle, pair's complex or molecule with a partly filled d shell, where ωB97X-D3(BJ) finds that lower. Those states were tested for stability only in that functional, from which the others start. The d⁰ molecules of Cr, Ru and Os were tested too, unless a doubt says otherwise, but are taken as open shells only where all four functionals prefer that by 8 kJ/mol or more, since exact exchange favours it. Other singlet molecules are restricted and untested. r²SCAN has no exact exchange, and usually puts barriers too low. Spin–orbit coupling is left out, but for the levels of free O, OH and halogen atoms, which are from separate first-order PBE0 runs in our DFT code.", "CCSD(T)": "On restricted Hartree–Fock orbitals with a frozen core, in def2-TZVPP, plus MP2's change on going to def2-QZVPP. It isn't extrapolated to a complete basis. Transition metals' outer s and p shells, and the d shells of Ga to Br and In to I, are correlated in these valence bases with no counterpoise correction, which overbinds their saddles and complexes (by up to 26 kJ/mol, or 39%, in a few tests in MP2).", "thermal_terms": "Ideal gases at 1 bar, of rigid rotors with unscaled harmonic vibrations, each in one conformer. The entropy of modes under about 100 cm⁻¹ is damped by Grimme's formula. All the methods share these terms.", "rates": "Transition-state theory from the free reactants over each saddle, with Eckart's tunnelling. That is in series with their meeting, as hard spheres 5 Å across, and with the products' parting, by detailed balance with such a meeting (or for a single product, with its falling apart at kT/h). They're forward rates, in the limit of high pressure, with any complex in a steady state. An error of 10 kJ/mol changes one eightfold at 300 °C. The shared entropies' error can be tenfold too, and isn't in the spread."}, "known_errors": ["Against measurements on small molecules, ωB97M-V missed three of our five marks. Its reaction enthalpies are off by 7 kJ/mol on average (8%) in 27 cases with no transition metal, which passed, and by 20 (24%) in 14 with one, which missed. Its 16 rates of abstraction are off threefold on average, which passed. Its 12 other rates are off twentyfold, and their changes between like cases by 106%, which missed. The worst are its only two of transition metals: Ti(NMe2)4 with NH3 is ten million times too slow, for no known reason, and Fe(CO)4 with H2, which changes spin, 20,000 times too fast. Its 20 activation energies are off by 7 kJ/mol (42%), which missed. In that order CCSD(T), which lacks that Ti case, is off by 6%, 16%, elevenfold, eightfold and 21%. Four more cases have no calculated rate. Nearly all the rates are of silanes and germanes, and none is of Mo, W, Ru, Rh or Ir, nor of an exchange between centres, a silylation, an addition to an oxo or a transfer of O.", "In 47 random cases with a rate, most of them small, a separate search from other random starts gave one over ten times higher in 1 (2%), by 300,000 times, and over ten times lower in 2.", "DFT refines only the potential's lowest saddle for a stage, unless that fails. "], "molecules": {"InCl3": {"spin": "singlet", "reacting_bonds": ["In–Cl 2.28 Å, order 1.06"], "charges_e": ["In +0.67"], "dipole_D": 0.01, "symmetry_number": 6}, "Si2H6": {"spin": "singlet", "reacting_bonds": ["Si–Si 2.33 Å, order 0.95"], "charges_e": ["Si +0.20"], "dipole_D": 0.0, "symmetry_number": 6}, "In(SiH3)Cl2": {"spin": "singlet", "reacting_bonds": ["In–Si 2.52 Å, order 0.94"], "charges_e": ["In +0.52"], "dipole_D": 3.86, "symmetry_number": 2}, "SiH3Cl": {"spin": "singlet", "reacting_bonds": ["Si–Cl 2.05 Å, order 1.13"], "charges_e": ["Si +0.34"], "dipole_D": 1.34, "symmetry_number": 3}}, "reaction_enthalpy_at_298_K_kJ_mol": {"ωB97M-V": -38.8, "PW6B95-D3(BJ)": -35.6, "PBE0-D3(BJ)": -32.9, "r²SCAN-D4": -33.7, "CCSD(T)": -32.2, "range": "6.6 kJ/mol, 19% of their mean size", "signs": "agree"}, "of_which_zero_point_kJ_mol": 2.1, "reaction_entropy_at_298_K_J_mol_K": 15.9, "ωB97M-V_reaction_free_energy_at_1_bar_kJ_mol": {"100 °C": -44.3, "200 °C": -45.2, "300 °C": -46.0, "400 °C": -46.6}, "paths": [{"whole_spin": "singlet", "tries": 240, "path": "The lowest found. A lower one may exist.", "stages": [{"saddle_between": "the reactants' complex and the products' complex, by descents in DFT", "imaginary_mode_cm-1": "246i", "enthalpy_over_the_free_reactants_at_298_K_kJ_mol": {"ωB97M-V": 101.1, "PW6B95-D3(BJ)": 93.0, "PBE0-D3(BJ)": 91.7, "r²SCAN-D4": 93.0, "CCSD(T)": 108.5, "range": "16.8 kJ/mol, 17% of their mean size", "signs": "agree"}, "of_which_zero_point_kJ_mol": 6.6, "entropy_at_298_K_J_mol_K": -158.0, "parting": ["In–Cl 2.47 Å, order 0.54", "Si–Si 2.66 Å, order 0.54"], "forming": ["In–Si 2.66 Å, order 0.52", "Si–Cl 2.45 Å, order 0.56"], "other_bonds_between_the_two": ["In–Si 2.90 Å, order 0.23"], "charge_on_the_first_reactants_atoms_e": -0.18, "structure_Å": "In 0.00 0.00 0.00; Cl -2.12 -0.70 -1.05; Cl 0.52 2.14 -0.68; Cl 1.65 -1.59 -0.32; Si -1.26 0.36 2.31; H -0.48 -0.10 3.48; H -2.72 0.09 2.48; H -1.12 1.82 2.08; Si -1.91 -1.91 1.07; H -3.37 -2.06 1.03; H -1.54 -2.09 2.51; H -1.07 -2.87 0.34"}], "lowest_complexes_found": [{"what": "the products' complex", "enthalpy_over_the_free_reactants_at_298_K_kJ_mol": {"ωB97M-V": -74.2, "PW6B95-D3(BJ)": -68.5, "PBE0-D3(BJ)": -66.3, "r²SCAN-D4": -66.5, "range": "7.9 kJ/mol, 11% of their mean size", "signs": "agree"}, "entropy_at_298_K_J_mol_K": -126.3, "parting": ["In–Cl 2.75 Å, order 0.27", "Si–Si 5.75 Å, order 0.00"], "forming": ["In–Si 2.52 Å, order 0.94", "Si–Cl 2.11 Å, order 0.94"], "charge_on_the_first_reactants_atoms_e": -0.19}]}], "rates": {"°C": [100, 200, 300, 400], "log10_rate_constant_cm3_per_molecule_and_s": {"ωB97M-V": [-28.9, -25.8, -23.7, -22.2], "PW6B95-D3(BJ)": [-27.7, -24.9, -23.0, -21.6], "PBE0-D3(BJ)": [-27.6, -24.7, -22.8, -21.5], "r²SCAN-D4": [-27.7, -24.9, -23.0, -21.6], "CCSD(T)": [-29.9, -26.6, -24.4, -22.8], "range": [2.3, 1.9, 1.6, 1.3]}, "ωB97M-V_log10_chance_per_collision": [-19.4, -16.3, -14.3, -12.9], "ωB97M-V_limited_at_300_°C_by": "a saddle", "ωB97M-V_tunnelling_factor_at_the_highest_saddle": [1.0, 1.0, 1.0, 1.0]}, "run_times": ["search over shapes, conformers and spins, with the learned potential OrbMol-v2, 4 runs (4 to 8 atoms): 12 to 16 s each on 4 vCPUs (AMD EPYC, Intel Xeon).", "ωB97X-D3(BJ) relaxations and vibrations, and single points in four functionals, in PySCF, 2 runs (4 to 7 atoms): 74 to 189 s each on 8 vCPUs (AMD EPYC).", "ωB97X-D3(BJ) relaxations and vibrations, and single points in four functionals, in PySCF, 2 runs (5 to 8 atoms): 37 to 60 s each on 4 vCPUs (AMD EPYC).", "search for a reaction's path, with the learned potential OrbMol-v2, 2 runs (12 atoms): 303 to 477 s each on 16 vCPUs (AMD EPYC).", "ωB97X-D3(BJ) saddle search and vibrations, and single points in four functionals, in PySCF (12 atoms): 1,562 s on 8 vCPUs (AMD EPYC).", "ωB97X-D3(BJ) relaxation of a complex, its vibrations, and single points in four functionals, in PySCF (12 atoms): 990 s on 8 vCPUs (Intel Xeon).", "CCSD(T) in a triple-zeta basis, and MP2 in that and a quadruple-zeta one, in PySCF (12 atoms): 836 s on 16 vCPUs (AMD EPYC).", "CCSD(T) in a triple-zeta basis, and MP2 in that and a quadruple-zeta one, in PySCF, 2 runs (4 to 7 atoms): 120 to 155 s each on 8 vCPUs (AMD EPYC, Intel Xeon).", "CCSD(T) in a triple-zeta basis, and MP2 in that and a quadruple-zeta one, in PySCF, 2 runs (5 to 8 atoms): 24 to 59 s each on 4 vCPUs (AMD EPYC)."]}